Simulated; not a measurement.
{"series": "Local modes of Nb_W–H_i(0) across hosts", "what_changes": "the host", "about": "These values are gathered from the members' own records, and the series may have further members that aren't given here. A pair of members is compared in the methods that have both. The methods disagree on it if two put it in opposite orders, each by more than any stated margin, and it's otherwise too close to tell if one is within that margin. Signs are counted likewise. A percentage is null where the mean size is within the margin. Agreement between methods doesn't show that they're right.", "quantities": [{"quantity": "the harmonic wavenumber of the highest local vibrational mode of the defect's light atoms and their neighbours, in cm⁻¹", "methods_and_checks": ["Plane-wave PAW DFT in VASP, by finite displacements, in cells of 64 to 224 sites. Each method relaxes the defect itself, on one fixed lattice. A mode counts as local only outside the host's phonon bands, so a defect with none may still vibrate faster than one whose mode lies in a gap between them. Another method's value is for the mode that is highest in r²SCAN, though it may not be that method's own highest. It's r²SCAN's value times their ratio, which may be from a smaller cell or fewer k-points. A small v is a vacancy. For modes of H, r²SCAN passed a check against 43 measured lines, mostly stretches, in Si, Ge, III–V and II–VI compounds and oxides. Taking the anharmonic fundamental where one is given, it was 3.3% off on average and 12% at worst, and its changes between defects in one host were 15% off, with the right sign in all 61 that were over 3%. Ten of those stretches have only a harmonic value, which was 5% too high on average. With the same anharmonic shifts, HSE06 was about 4% off (mostly too high), PBEsol 6% (mostly too low) and RPBE 3%."], "members": [{"member": "bulk 2H-WSe₂", "note": "In r²SCAN it lies 348% above the host's phonon bands. The light atom with the largest share is H (100%), which is nearest to W at 1.89 Å and W at 1.89 Å.", "r²SCAN": 1401.0, "HSE06": 1412.0, "PBEsol": 1399.0, "RPBE": 1392.0}, {"member": "bulk 2H-WS₂", "note": "In r²SCAN it lies 260% above the host's phonon bands. The light atom with the largest share is H (100%), which is nearest to W at 1.83 Å and W at 1.83 Å.", "r²SCAN": 1618.0, "HSE06": 1636.0, "PBEsol": 1611.0, "RPBE": 1608.0}], "agreement": {"margin": 10.0, "all methods": {"on_each_member's_sign": {"agree": 2, "disagree": 0}, "on_each_pair's_order": {"agree": 1, "disagree": 0}}, "HSE06 against r²SCAN": {"on_each_member's_sign": {"agree": 2, "disagree": 0}, "on_each_pair's_order": {"agree": 1, "disagree": 0}, "mean_difference": 14.5, "mean_absolute_difference_as_percent_of_the_mean_size": 1.0, "mean_absolute_difference_in_changes_between_members_as_percent_of_their_mean_size": 3.2}, "PBEsol against r²SCAN": {"on_each_member's_sign": {"agree": 2, "disagree": 0}, "on_each_pair's_order": {"agree": 1, "disagree": 0}, "mean_difference": -4.5, "mean_absolute_difference_as_percent_of_the_mean_size": 0.3, "mean_absolute_difference_in_changes_between_members_as_percent_of_their_mean_size": 2.3}, "RPBE against r²SCAN": {"on_each_member's_sign": {"agree": 2, "disagree": 0}, "on_each_pair's_order": {"agree": 1, "disagree": 0}, "mean_difference": -9.5, "mean_absolute_difference_as_percent_of_the_mean_size": 0.6, "mean_absolute_difference_in_changes_between_members_as_percent_of_their_mean_size": 0.5}}}]}